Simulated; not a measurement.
{"formula": "Sr2Mg3Au6", "space_group": "R-3c", "property": "plasma frequency and Fermi velocity", "method": {"name": "r²SCAN", "program": "The DFT code and BoltzTraP2 26.3.1", "known_error": "In our tests on 28 metals, its plasma frequencies missed the measured ones by 13% in the median and were mostly too high, most of all in the magnets Fe and FeSn, at 1.7 and 2.6 times the measured."}, "notes": ["BoltzTraP2 interpolated the bands from 7106 irreducible k-points. The sums over the Fermi surface are at 300 K, without spin–orbit coupling. The plasma frequency is Drude's, unscreened. All electrons are taken to have one mean free path λ, which isn't calculated. Correlations that make electrons heavier are left out."], "structure": {"cell": {"a": 8.648, "c": 22.568}, "sites": [["Sr", "12c", 0, 0, 0.0947], ["Mg", "18e", 0.2057, 0, 0.25], ["Au", "36f", 0.0088, 0.3659, 0.3524]], "relaxed_in": "r²SCAN", "starting_structure": "a guess, made by putting other elements into another crystal's structure, and relaxing or resizing it with learned potentials"}, "values": {"plasma_frequency_eV": 3.74, "rms_fermi_velocity_1e5_m_per_s": 5.78, "resistivity_times_mean_free_path_1e-16_ohm_m2": 21.6, "lowest_plasma_frequency_eV": 3.61, "highest_plasma_frequency_eV": 3.97, "resistivity_times_mean_free_path_along_best_axis_1e-16_ohm_m2": 19.9, "resistivity_times_mean_free_path_along_worst_axis_1e-16_ohm_m2": 22.5}, "ground_state": {"method": "r²SCAN", "program": "dft", "energy_above_hull_meV_per_atom": 41, "magnetic_order": "none"}, "notes_on_the_results": {"notes": ["The plasma frequency is 3.61 eV in the ab plane and 3.97 along c, with a root mean square of 3.74. On their own k-mesh, these sums have 0.35 states per eV and atom at the Fermi level.", "The resistivity times λ is 22.5 × 10⁻¹⁶ Ω m² in the ab plane and 19.9 along c, with a harmonic mean of 21.6."]}, "run_times": {"this_property": ["r²SCAN single point with band energies, 29 runs (22 atoms, 98 k-points): from 32 s (bands at 28 k-points) to 3.5 min (bands at 320 k-points) on 16 vCPUs (Intel Xeon), summing to 56 min.", "BoltzTraP2, band interpolation and Boltzmann transport, 6 runs (22 atoms): from 2 s (8 bands, 28 irreducible k-points) to 37 s (8 bands, 2,496 irreducible k-points) on 4 vCPUs (AMD EPYC), summing to 54 s.", "BoltzTraP2, band interpolation and Boltzmann transport (22 atoms, 8 bands, 7,106 irreducible k-points): 3.2 min on 32 vCPUs (AMD EPYC).", "Together these used 17 vCPU-hours."]}}